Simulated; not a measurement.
{"formula": "Ba4GaIr2O10", "space_group": "Cmc2_1", "property": "effective masses", "method": {"name": "r²SCAN without spin–orbit coupling or phonons, as the bare bands' conductivity masses, averaged over each edge's carriers at 300 K", "program": "The DFT code and BoltzTraP2 26.3.1"}, "notes": ["A carrier's mass is the harmonic mean over directions.", "The distance to the next band is the least at one k-point, among the states within 0.1 eV of the edge.", "The masses are averaged over magnetic domains.", "Spin–orbit coupling on its heavy atoms can change the masses markedly.", "The moments are held in their order, which a real crystal may have lost at 300 K. Another order, even of nearly the same energy, can halve or double a heavy mass.", "Values are capped at 50 mₑ. A heavier mass is only rough, and the interpolation's noise can make it far too light.", "The remaining notes are on the crystal's structure and ground state.", "The ground state's band edges weren't searched for again with spin–orbit coupling, so its gap with that may be too wide. The ground state's two gaps alone don't show whether spin–orbit coupling has inverted the bands.", "r²SCAN can choose the wrong magnetic order, or give one to a crystal that really has none."], "caution": "Some of these results are doubtful; see the notes after them.", "values": {"electron_mass_mₑ": 21, "electron_masses_by_direction_mₑ": {"along c": 14, "along a": 19, "along b": "over 50"}, "electron_density_of_states_mass_mₑ": 10, "effective_density_of_conduction_states_at_300_K_per_cm3": 8.1e+20, "distance_to_the_next_conduction_band_of_its_spin_eV": 0.0, "hole_mass_mₑ": 3.5, "hole_masses_by_direction_mₑ": {"along a": 1.9, "along c": 5.5, "along b": 5.9}, "hole_density_of_states_mass_mₑ": 3.3, "effective_density_of_valence_states_at_300_K_per_cm3": 1.5e+20, "distance_to_the_next_valence_band_of_its_spin_eV": 0.0}, "structure": {"cell": {"a": 5.746, "b": 13.438, "c": 13.054}, "sites": [["Ba", "4a", 0, 0.0061, 0], ["Ba", "4a", 0, 0.2126, 0.2379], ["Ba", "4a", 0, 0.2861, 0.521], ["Ba", "4a", 0, 0.4874, 0.7639], ["Ga", "4a", 0, 0.3904, 0.0348], ["Ir", "4a", 0, 0.1301, 0.7342], ["Ir", "4a", 0, 0.2447, 0.8844], ["O", "4a", 0, 0.0145, 0.2239], ["O", "4a", 0, 0.2064, 0.03], ["O", "4a", 0, 0.2863, 0.733], ["O", "4a", 0, 0.4739, 0.5468], ["O", "8b", 0.221, 0.354, 0.92], ["O", "8b", 0.2287, 0.1333, 0.8498], ["O", "8b", 0.2471, 0.1378, 0.6315]], "relaxed_in": "r²SCAN", "starting_structure": "a guess, made by putting other elements into another crystal's structure, and relaxing or resizing it with learned potentials"}, "ground_state": {"method": "r²SCAN", "program": "dft", "energy_above_hull_meV_per_atom": 13, "magnetic_order": "antiferromagnetic"}, "notes_on_the_results": {"notes": ["Electrons: 14.0 mₑ along c, 19.3 along a and 53 along b, with a harmonic mean of 21.1. Their density-of-states mass, with all bands and valleys, is 10.1 mₑ. At the edge's own wavevector, the next band of its spin lies 0.05 eV higher. Among the states within 0.1 eV of the edge, that vertical distance falls to zero.", "HSE06 puts a band edge in another valley, so the masses may differ from these.", "The gap of these bands, 0.16 eV, is well under HSE06's, 1.26, but HSE06 can overstate the gaps of such compounds, so either may be the nearer.", "The real crystal may be a metal, without these band edges.", "The magnetic cell is twice as large as the crystal's primitive cell. That folds the bands, so the next band can be the same one, brought from another wavevector.", "The remaining notes are on the crystal's structure and ground state.", "In r²SCAN, a gap as narrow as this crystal's is often half the real one, or less."], "on_the_method": {"known_error": "We have no test on magnets or on bands as narrow as its electrons' and holes', whose masses depend strongly on the functional, and whose real carriers often hop as small polarons."}}, "run_times": {"this_property": ["r²SCAN single point with band energies, 8 runs (68 atoms, 96 k-points, spin-polarised): from 2.9 min (bands at 1 k-point) to 16 min (bands at 160 k-points) on 16 vCPUs, summing to 71 min.", "BoltzTraP2, band interpolation and Boltzmann transport (68 atoms, 36 bands, 190 irreducible k-points): 8 s on 4 vCPUs (AMD EPYC).", "Together these used 19 vCPU-hours."]}}